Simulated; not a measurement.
{"formula": "Y2SiO4S", "space_group": "Pbcm", "property": "elastic stiffness", "method": {"name": "r²SCAN, from the stresses under strains of about 1% with the atoms relaxed, at 0 K", "program": "dft", "known_error": "In our tests of r²SCAN on semiconductors and insulators without moments, the bulk modulus was typically 6% from the measured one (167 crystals), and the shear modulus 4%, mostly too high (57)."}, "notes": ["The constants are the independent ones, in Voigt's notation, with x along a and y in the plane of a and b.", "The first three moduli are a polycrystal's, as Hill's means of Reuss's and Voigt's bounds, and they give the sound speeds and the Debye temperature. The hydrostatic bulk modulus is a single crystal's, in the limit of zero pressure. The minimum conductivity is Cahill's estimate of what vibrations alone would carry in the same solid fully disordered, at high temperature, and isn't the crystal's.", "An elastically stable crystal can still have unstable vibrations.", "The remaining notes are on the crystal's structure and ground state.", "The gap in r²SCAN is typically 20 to 30% too narrow, by our tests."], "values": {"bulk_modulus_GPa": 97.8, "shear_modulus_GPa": 68.7, "young_modulus_GPa": 167, "poisson_ratio": 0.22, "elastically_stable": true, "elastic_constants_GPa": {"C11": 157, "C12": 52.1, "C13": 31.1, "C22": 237, "C23": 57.8, "C33": 225, "C44": 61.0, "C55": 54.6, "C66": 74.8}, "density_g_per_cm3": 4.48, "hydrostatic_bulk_modulus_GPa": 95.5, "bulk_modulus_bounds_GPa": [95.5, 100], "shear_modulus_bounds_GPa": [67.5, 70.0], "universal_anisotropy_index": 0.24, "bulk_over_shear_modulus": 1.42, "young_moduli_along_x_y_z_GPa": [144, 210, 209], "linear_compressibilities_along_x_y_z_per_TPa": [4.96, 2.36, 3.15], "longitudinal_sound_speed_km_per_s": 6.5, "transverse_sound_speed_km_per_s": 3.91, "mean_sound_speed_km_per_s": 4.33, "debye_temperature_K": 535, "minimum_lattice_thermal_conductivity_W_per_m_K": 1.4}, "measured": ["Measured on Y2SiO4S (phase not stated): density 4.513 g/cm³ (X-ray density).", "Measured on Y2SiO4S (phase not stated): density 4.513 g/cm³ (from X-ray cell)."], "structure": {"cell": {"a": 6.061, "b": 6.916, "c": 10.669}, "sites": [["Y", "4c", 0.1141, 0.25, 0], ["Y", "4d", 0.348, 0.529, 0.25], ["Si", "4c", 0.6192, 0.25, 0], ["O", "8e", 0.2184, 0.5679, 0.0289], ["O", "8e", 0.4575, 0.2383, 0.6218], ["S", "4d", 0.0353, 0.8278, 0.25]], "relaxed_in": "r²SCAN", "starting_structure": "a guess, made by putting other elements into another crystal's structure, and relaxing or resizing it with learned potentials"}, "ground_state": {"method": "r²SCAN", "program": "dft", "energy_above_hull_meV_per_atom": 0, "magnetic_order": "none"}, "run_times": {"this_property": ["r²SCAN relaxation in a fixed cell for the elastic constants, 7 runs (32 atoms, 48 k-points): from 19 s (3 steps) to 48 s (5 steps) on 16 vCPUs (Intel Xeon), summing to 4.2 min."]}}